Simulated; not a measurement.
{"material": "P6₃/mmc BaAgSb(11-20) on Fdd2 Sr₃P₄(100)", "family": "junctions of semiconductors and insulators", "design": {"substrate": "Sr3P4", "film": "BaAgSb", "fit": 1}, "method": "One abrupt interface between two stoichiometric slabs in vacuum, at 0 K, with the film strained to the substrate. Indices are on the axes of each space group's standard setting. Each crystal was relaxed beforehand in r²SCAN+rVV10 in VASP. The learned potential PET-MAD ranked its faces and endings, and with D3 chose the arrangement, and but for magnetic metals and some other magnets set the film's thinning and inner displacements and each slab's far face, which DFT holds as they are. r²SCAN+rVV10 in our DFT code (PAW, 480 eV, dipole correction) relaxed up to 6 Å on each side of the interface, and the same atoms of each slab alone, for up to three pairs of endings. The values are those of the pair with the highest work of separation less the cost of its two cuts, which is the potential's less what the bare slabs gain in DFT. That pair's bare substrate is then looked up in a table, made once beforehand, of the slabs that this library's calculations relaxed for the same cut of that face. The lowest in the same cell and on the same k-mesh is taken, unless one on another mesh, or in a smaller cell that tiles this one, is clearly lower. Any with more paired anions is passed over. The table's slab is run as it stands, in this cell and on this k-mesh, and here it's 0.40 J/m² lower than the search's own. So the work of separation, the substrate's bare levels and the dipole are that slab's. The bare film is the search's own, and may not be its lowest. The field that carries the joined cell's band edges to the interface is still fitted with the search's own slab. Band edges are those of the unstrained bulk crystals in HSE06, plus any spin–orbit shift, lined up by the atoms' potentials in each slab's middle, and followed to the interface along any field there. The spin–orbit shifts of BaAgSb are HSE06's own, on that build. They're how far the whole zone's edges move, against the mean potential, when the coupling is turned on. The spin–orbit shifts of Sr₃P₄ are from r²SCAN in VASP.", "check_against_measurements": {"summary": "The valence offsets were compared with published measurements on 103 pairs, whatever face was measured, and the conduction offsets on 40, many of them derived from measured gaps. They were 0.91 and 0.93 eV off (root mean square). Half of the valence offsets were within 0.38 eV, but 19 missed by over 1 eV, and the worst by 3.9 eV. Sorted afterwards, those with a face that is said to be made neutral by a partly filled plane, or with a warning of a field, did no better than predicting no change, and those with a gap of over 6 eV were about 1.2 eV off. The work and the dipole are unchecked. About a fifth of the library was added after this comparison: most of its magnets, ordered alloys and semimetals, every crystal of over 24 atoms, and those with Pr, Nd or a noble gas.", "properties": {"valence offset": {"bar": "missed, with a mean error in a change of 0.92 eV, against a bar of 0.35 and 1.76 for predicting no change", "least_change_taken_as_resolved": "0.95 eV"}, "conduction offset": {"bar": "missed, with a mean error in a change of 0.70 eV, against a bar of 0.35 and 1.42 for predicting no change", "least_change_taken_as_resolved": "0.95 eV"}}}, "known_limit": "Our DFT code often warns that a k-mesh, which is shifted off Γ, lacks the crystal's symmetry. For 107 bulk crystals with that warning, the HSE06 gaps were within 0.1 eV of VASP's. Its effect on the slabs is untested.", "warnings": ["Nothing tests how far the two crystals would react in time, or whether this interface could be grown. Other faces, endings or oxygen contents can give very different values."], "caution": "Some of these results are doubtful; see the notes after them.", "substrate": {"formula": "Sr3P4", "space_group": "Fdd2", "lattice_lengths_A": [14.271, 17.356, 5.837], "face": "(100)", "cells_in_the_ending": 1, "outer_planes_before_relaxing": "P, P at 1.1 Å, Sr₃ at 2.3 Å (the cut goes through a plane of P₂, and leaves it partly filled, with P)", "on_the_relaxed_bare_face": "each element's outermost atom lies at a depth of 0.0 Å for P and 0.8 Å for Sr", "hse06_gap_eV": 1.5, "r2scan_rvv10_gap_without_spin_orbit_coupling_eV": 1.08, "spin_orbit_coupling_included": true, "bare_ionisation_energy_eV": 4.83, "bare_electron_affinity_eV": 3.33}, "film": {"formula": "BaAgSb", "space_group": "P6_3/mmc", "lattice_lengths_A": [4.844, 4.844, 9.208], "face": "(11-20)", "cells_in_the_ending": 1, "outer_planes_before_relaxing": "Ba₂Ag₂Sb₂, Ba₂Ag₂Sb₂ at 2.4 Å", "on_the_relaxed_bare_face": "each element's outermost atom lies at a depth of 0.0 Å for Sb, 0.1 Å for Ba and 0.3 Å for Ag", "note": "The lattice lengths are the unstrained crystal's, and the bare levels the strained film's.", "hse06_gap_eV": 0.32, "r2scan_rvv10_gap_without_spin_orbit_coupling_eV": 0.26, "spin_orbit_coupling_included": true, "bare_ionisation_energy_eV": 3.26, "bare_electron_affinity_eV": 2.93}, "fit": "2 cells of BaAgSb(11-20) on 3 of Sr₃P₄(100), with [1-101] along [01-3], in 152.0 Å² and 267 atoms; the film is strained by +3.4% and −4.9% in the plane and +0.5% along its normal", "values": {"valence_offset_eV": 1.63, "conduction_offset_eV": 0.46, "work_of_separation_J_per_m2": 0.68, "shortest_distance_across_A": 2.45, "interface_dipole_eV": 0.06, "alignment": "a broken gap (type III), with the lower conduction edge in Sr₃P₄ and the higher valence edge in BaAgSb"}, "standard_errors": {"valence_offset_eV": 0.2, "conduction_offset_eV": 0.2, "interface_dipole_eV": 0.2}, "definitions": {"valence_offset_eV": "The film's valence edge less the substrate's.", "conduction_offset_eV": "The film's conduction edge less the substrate's.", "work_of_separation_J_per_m2": "The energy to part the interface into two relaxed slabs, with the film still strained.", "shortest_distance_across_A": "The shortest distance between an atom of the substrate and one of the film.", "interface_dipole_eV": "How far joining raises the film's levels against the substrate's, from where a common vacuum level puts them.", "standard_errors": "Rough allowances for tied endings, a field in a slab, charge in r²SCAN's bands or a semimetal's gap on the k-mesh. They aren't statistical, and leave out the method's own error."}, "search": ["the learned potential PET-MAD, with D3's dispersion, relaxed 32 placings, and has a work of separation of 1.10 J/m² for this one, against its own bare slabs", "Sr₃P₄ ends, before relaxing and in one cell of its face, in P, P at 1.1 Å, Sr₃ at 2.3 Å (the cut goes through a plane of P₂, and leaves it partly filled, with P)", "BaAgSb ends, before relaxing and in one cell of its face, in Ba₂Ag₂Sb₂, Ba₂Ag₂Sb₂ at 2.4 Å"], "other_endings": [], "bonding": "shortest distance across 2.45 Å (Ag–P, the film's atom first); contacts within 1.17 times their covalent radii and 0.7 Å of both atoms' shortest: Ag–P 2.0 per nm² at 2.45–2.77 Å, Sb–P 1.3 per nm² at 2.50–2.55 Å, Ba–P 3.9 per nm² at 3.09–3.69 Å, Ag–Sr 2.6 per nm² at 3.21–3.77 Å, Sb–Sr 2.6 per nm² at 3.46–3.69 Å", "structure": {"cell_A": [[8.756, 8.678, 0.0], [-8.756, 8.678, 0.0], [0.0, 0.0, 64.0]], "symbols": "P P Sr Sr Sr P P P P Sr Sr Sr P P P P Sr Sr Sr P P P P Sr Sr Sr P P P P Sr Sr Sr P P P P Sr Sr Sr P P P P Sr Sr Sr P P P P Sr Sr Sr P P P P Sr Sr Sr P P P P Sr Sr Sr P P P P Sr Sr Sr P P P P Sr Sr Sr P P P P Sr Sr Sr P P P P Sr Sr Sr P P P P Sr Sr Sr P P P P Sr Sr Sr P P P P Sr Sr Sr P P P P Sr Sr Sr P P P P Sr Sr Sr P P P P Sr Sr Sr P P P P Sr Sr Sr P P Ba Ba Ag Ag Sb Sb Ba Ba Ag Ag Sb Sb Ba Ba Ag Ag Sb Sb Ba Ba Ag Ag Sb Sb Ba Ba Ag Ag Sb Sb Ba Ba Ag Ag Sb Sb Ba Ba Ag Ag Sb Sb Ba Ba Ag Ag Sb Sb Ba Ba Ag Ag Sb Sb Ba Ba Ag Ag Sb Sb Ba Ba Ag Ag Sb Sb Ba Ba Ag Ag Sb Sb Ba Ba Ag Ag Sb Sb Ba Ba Ag Ag Sb Sb Ba Ba Ag Ag Sb Sb Ba Ba Ag Ag Sb Sb Ba Ba Ag Ag Sb Sb Ba Ba Ag Ag Sb Sb Ba Ba Ag Ag Sb Sb Ba Ba Ag Ag Sb Sb", "substrate_atoms": 147, "positions_from_the_learned_potential_A": [[-0.32, 15.8, 7.59], [-3.41, 8.92, 8.73], [2.54, 11.53, 9.81], [-0.49, 8.12, 8.86], [-0.3, 14.68, 10.21], [3.1, 8.87, 10.98], [2.71, 14.35, 10.96], [-1.04, 10.28, 11.39], [1.38, 13.03, 12.16], [1.46, 10.08, 13.21], [4.33, 12.97, 13.27], [-7.23, 7.36, 13.28], [1.45, 13.0, 14.39], [-4.43, 7.34, 14.55], [2.86, 11.68, 15.5], [-5.85, 8.66, 15.66], [0.01, 11.6, 16.78], [2.9, 8.68, 16.81], [2.93, 14.44, 16.84], [-0.01, 8.7, 17.96], [-0.06, 14.35, 18.12], [1.4, 10.01, 19.07], [-4.39, 4.36, 19.23], [-1.45, 10.1, 20.35], [1.44, 13.02, 20.38], [-4.37, 7.26, 20.41], [4.37, 13.0, 21.53], [-7.35, 7.34, 21.69], [-0.06, 11.68, 22.64], [-2.93, 8.66, 22.79], [2.93, 11.6, 23.91], [-0.02, 8.68, 23.95], [0.01, 14.44, 23.98], [2.91, 8.7, 25.1], [2.86, 14.35, 25.25], [-1.51, 10.01, 26.21], [1.45, 13.04, 26.36], [1.44, 10.12, 27.4], [4.34, 13.04, 27.49], [-7.25, 7.26, 27.51], [1.39, 13.04, 28.69], [-4.35, 7.33, 28.92], [2.83, 11.78, 29.81], [-5.87, 8.7, 29.81], [0.13, 11.57, 31.48], [3.05, 8.95, 30.63], [-5.81, 5.82, 31.18], [-0.34, 8.68, 31.7], [1.37, 9.08, 32.92], [2.6, 7.12, 7.59], [8.27, 8.92, 8.73], [-3.3, 11.53, 9.81], [-6.32, 8.12, 8.86], [2.62, 6.0, 10.21], [-2.73, 8.87, 10.98], [5.63, 5.67, 10.96], [-6.87, 10.28, 11.39], [4.3, 4.36, 12.16], [-4.38, 10.08, 13.21], [-1.5, 12.97, 13.27], [4.44, 7.36, 13.28], [-4.39, 13.0, 14.39], [7.24, 7.34, 14.55], [-2.97, 11.68, 15.5], [5.83, 8.66, 15.66], [2.93, 2.92, 16.78], [-2.94, 8.68, 16.81], [-2.91, 14.44, 16.84], [-5.85, 8.7, 17.96], [2.86, 5.68, 18.12], [-4.43, 10.01, 19.07], [-1.47, 13.04, 19.23], [-7.29, 10.1, 20.35], [4.36, 4.34, 20.38], [7.3, 7.26, 20.41], [-1.47, 13.0, 21.53], [4.32, 7.34, 21.69], [2.86, 3.0, 22.64], [-0.01, 17.34, 22.79], [-2.91, 11.6, 23.91], [-5.86, 8.68, 23.95], [2.93, 5.76, 23.98], [-2.93, 8.7, 25.1], [-2.97, 14.35, 25.25], [-7.35, 10.01, 26.21], [4.37, 4.36, 26.36], [-4.35, 10.11, 27.48], [-1.47, 12.96, 27.5], [4.42, 7.23, 27.47], [4.38, 4.35, 28.67], [-1.37, 15.93, 28.76], [-2.98, 11.72, 29.84], [5.94, 8.59, 29.79], [2.78, 3.25, 31.0], [-3.15, 8.98, 31.18], [-2.8, 14.48, 31.01], [-6.08, 8.72, 32.03], [-5.32, 10.35, 33.3], [-3.23, 7.12, 7.59], [2.43, 8.92, 8.73], [-0.38, 2.86, 9.81], [5.35, 8.12, 8.86], [-3.22, 6.0, 10.21], [0.19, 0.19, 10.98], [-0.21, 5.67, 10.96], [4.8, 10.28, 11.39], [-1.54, 4.36, 12.16], [7.3, 10.08, 13.21], [1.42, 4.29, 13.27], [-1.39, 7.36, 13.28], [-1.47, 4.32, 14.39], [1.4, 7.34, 14.55], [-0.06, 3.0, 15.5], [-0.01, 8.66, 15.66], [-2.91, 2.92, 16.78], [8.73, 8.68, 16.81], [0.01, 5.76, 16.84], [5.83, 8.7, 17.96], [-2.97, 5.68, 18.12], [7.24, 10.01, 19.07], [1.45, 4.36, 19.23], [4.39, 10.1, 20.35], [-1.48, 4.34, 20.38], [1.47, 7.26, 20.41], [1.45, 4.32, 21.53], [-1.51, 7.34, 21.69], [-2.97, 3.0, 22.64], [2.91, 8.66, 22.79], [0.01, 2.92, 23.91], [5.82, 8.68, 23.95], [-2.91, 5.76, 23.98], [-0.01, 0.02, 25.1], [-0.06, 5.68, 25.25], [4.32, 10.01, 26.21], [-1.47, 4.36, 26.36], [7.29, 10.11, 27.39], [1.45, 4.31, 27.45], [-1.49, 7.25, 27.49], [-1.52, 4.35, 28.63], [1.6, 7.01, 28.97], [-0.08, 3.07, 29.72], [0.11, 8.58, 29.58], [-2.98, 2.98, 30.95], [-0.01, 0.32, 30.8], [-0.18, 5.77, 31.18], [5.88, 8.71, 32.03], [-1.45, 1.61, 33.07], [-0.96, 12.01, 56.28], [3.41, 12.0, 56.28], [1.26, 15.26, 56.04], [5.62, 8.75, 56.04], [-3.17, 6.05, 56.41], [1.21, 9.28, 56.41], [-0.96, 7.66, 53.9], [3.42, 7.67, 53.9], [1.24, 10.48, 53.9], [-3.15, 4.85, 53.9], [5.61, 10.6, 53.94], [1.23, 13.4, 53.94], [-0.96, 12.0, 51.47], [3.42, 12.0, 51.47], [1.23, 14.9, 51.47], [5.61, 9.11, 51.47], [-3.15, 6.22, 51.47], [1.23, 9.11, 51.47], [-0.96, 7.66, 49.03], [3.42, 7.66, 49.03], [1.23, 10.56, 49.03], [-3.15, 4.77, 49.03], [5.61, 10.56, 49.03], [1.23, 13.45, 49.03], [-0.96, 12.0, 46.6], [3.42, 12.0, 46.6], [1.23, 14.9, 46.6], [5.61, 9.11, 46.6], [-3.15, 6.22, 46.6], [1.23, 9.11, 46.6], [-0.96, 7.66, 44.16], [3.42, 7.66, 44.16], [1.23, 10.56, 44.16], [-3.15, 4.77, 44.16], [5.61, 10.56, 44.16], [1.23, 13.45, 44.16], [-0.96, 12.0, 41.73], [3.42, 12.0, 41.73], [1.23, 14.9, 41.73], [5.61, 9.11, 41.73], [-3.15, 6.22, 41.73], [1.23, 9.11, 41.73], [-0.96, 7.66, 39.3], [3.42, 7.66, 39.3], [1.23, 10.56, 39.3], [-3.15, 4.77, 39.3], [5.61, 10.56, 39.3], [1.23, 13.45, 39.29], [-0.95, 12.0, 36.89], [3.44, 12.11, 36.87], [1.13, 14.83, 36.84], [5.64, 9.07, 36.92], [-3.1, 6.23, 36.92], [1.31, 9.14, 36.91], [-1.03, 16.24, 34.59], [-5.33, 7.52, 34.78], [1.25, 10.83, 34.62], [-3.08, 5.26, 33.28], [5.37, 10.63, 34.61], [1.15, 13.53, 34.2], [-0.96, 3.33, 56.28], [-5.34, 12.0, 56.28], [1.26, 6.58, 56.04], [-3.14, 8.75, 56.04], [5.58, 6.05, 56.41], [-7.54, 9.28, 56.41], [-0.96, 16.34, 53.9], [-5.34, 7.67, 53.9], [1.24, 1.81, 53.9], [-3.15, 13.53, 53.9], [-3.15, 10.6, 53.94], [1.23, 4.73, 53.94], [-0.96, 3.32, 51.47], [-5.34, 12.0, 51.47], [1.23, 6.22, 51.47], [-3.15, 9.11, 51.47], [5.61, 6.22, 51.47], [-7.53, 9.11, 51.47], [-0.96, 16.34, 49.03], [-5.34, 7.66, 49.03], [1.23, 1.88, 49.03], [-3.15, 13.45, 49.03], [-3.15, 10.56, 49.03], [1.23, 4.77, 49.03], [-0.96, 3.32, 46.6], [-5.34, 12.0, 46.6], [1.23, 6.22, 46.6], [-3.15, 9.11, 46.6], [5.61, 6.22, 46.6], [-7.53, 9.11, 46.6], [-0.96, 16.34, 44.16], [-5.34, 7.66, 44.16], [1.23, 1.88, 44.16], [-3.15, 13.45, 44.16], [-3.15, 10.56, 44.16], [1.23, 4.77, 44.16], [-0.96, 3.32, 41.73], [-5.34, 12.0, 41.73], [1.23, 6.22, 41.73], [-3.15, 9.11, 41.73], [5.61, 6.22, 41.73], [-7.53, 9.11, 41.73], [-0.96, 16.34, 39.3], [-5.34, 7.66, 39.3], [1.23, 1.88, 39.3], [-3.15, 13.45, 39.3], [-3.15, 10.56, 39.3], [1.23, 4.77, 39.29], [-0.99, 3.4, 36.77], [-5.38, 11.93, 36.68], [1.33, 6.14, 36.82], [-3.1, 9.13, 36.9], [5.59, 6.14, 36.86], [-7.63, 9.1, 36.85], [-0.88, 7.6, 34.65], [3.5, 7.53, 34.49], [1.04, 1.98, 34.38], [-3.04, 13.26, 34.42], [-2.92, 10.43, 34.31], [1.2, 4.81, 34.21]], "relaxed_positions_A": [[-0.32, 15.8, 7.59], [-3.41, 8.92, 8.73], [2.54, 11.53, 9.81], [-0.49, 8.12, 8.86], [-0.3, 14.68, 10.21], [3.1, 8.87, 10.98], [2.71, 14.35, 10.96], [-1.04, 10.28, 11.39], [1.38, 13.03, 12.16], [1.46, 10.08, 13.21], [4.33, 12.97, 13.27], [-7.23, 7.36, 13.28], [1.45, 13.0, 14.39], [-4.43, 7.34, 14.55], [2.86, 11.68, 15.5], [-5.85, 8.66, 15.66], [0.01, 11.6, 16.78], [2.9, 8.68, 16.81], [2.93, 14.44, 16.84], [-0.01, 8.7, 17.96], [-0.06, 14.35, 18.12], [1.4, 10.01, 19.07], [-4.39, 4.36, 19.23], [-1.45, 10.1, 20.35], [1.44, 13.02, 20.38], [-4.37, 7.26, 20.41], [4.37, 13.0, 21.53], [-7.35, 7.34, 21.69], [-0.06, 11.68, 22.64], [-2.93, 8.66, 22.79], [2.93, 11.6, 23.91], [-0.02, 8.68, 23.95], [0.01, 14.44, 23.98], [2.91, 8.7, 25.1], [2.86, 14.35, 25.25], [-1.51, 10.01, 26.21], [1.45, 13.04, 26.36], [1.46, 10.13, 27.44], [4.33, 13.06, 27.54], [-7.24, 7.26, 27.54], [1.4, 13.03, 28.72], [-4.35, 7.32, 28.94], [2.85, 11.78, 29.84], [-5.86, 8.71, 29.84], [0.12, 11.57, 31.56], [3.04, 8.93, 30.67], [-5.76, 5.79, 31.25], [-0.39, 8.7, 31.75], [1.34, 9.04, 32.96], [2.6, 7.12, 7.59], [8.27, 8.92, 8.73], [-3.3, 11.53, 9.81], [-6.32, 8.12, 8.86], [2.62, 6.0, 10.21], [-2.73, 8.87, 10.98], [5.63, 5.67, 10.96], [-6.87, 10.28, 11.39], [4.3, 4.36, 12.16], [-4.38, 10.08, 13.21], [-1.5, 12.97, 13.27], [4.44, 7.36, 13.28], [-4.39, 13.0, 14.39], [7.24, 7.34, 14.55], [-2.97, 11.68, 15.5], [5.83, 8.66, 15.66], [2.93, 2.92, 16.78], [-2.94, 8.68, 16.81], [-2.91, 14.44, 16.84], [-5.85, 8.7, 17.96], [2.86, 5.68, 18.12], [-4.43, 10.01, 19.07], [-1.47, 13.04, 19.23], [-7.29, 10.1, 20.35], [4.36, 4.34, 20.38], [7.3, 7.26, 20.41], [-1.47, 13.0, 21.53], [4.32, 7.34, 21.69], [2.86, 3.0, 22.64], [-0.01, 17.34, 22.79], [-2.91, 11.6, 23.91], [-5.86, 8.68, 23.95], [2.93, 5.76, 23.98], [-2.93, 8.7, 25.1], [-2.97, 14.35, 25.25], [-7.35, 10.01, 26.21], [4.37, 4.36, 26.36], [-4.35, 10.1, 27.53], [-1.47, 12.97, 27.52], [4.42, 7.24, 27.5], [4.38, 4.34, 28.69], [-1.33, 15.97, 28.74], [-2.97, 11.72, 29.82], [5.96, 8.63, 29.78], [2.85, 3.47, 31.25], [-3.2, 9.03, 31.26], [-2.75, 14.49, 30.98], [-6.09, 8.7, 32.08], [-5.3, 10.34, 33.37], [-3.23, 7.12, 7.59], [2.43, 8.92, 8.73], [-0.38, 2.86, 9.81], [5.35, 8.12, 8.86], [-3.22, 6.0, 10.21], [0.19, 0.19, 10.98], [-0.21, 5.67, 10.96], [4.8, 10.28, 11.39], [-1.54, 4.36, 12.16], [7.3, 10.08, 13.21], [1.42, 4.29, 13.27], [-1.39, 7.36, 13.28], [-1.47, 4.32, 14.39], [1.4, 7.34, 14.55], [-0.06, 3.0, 15.5], [-0.01, 8.66, 15.66], [-2.91, 2.92, 16.78], [8.73, 8.68, 16.81], [0.01, 5.76, 16.84], [5.83, 8.7, 17.96], [-2.97, 5.68, 18.12], [7.24, 10.01, 19.07], [1.45, 4.36, 19.23], [4.39, 10.1, 20.35], [-1.48, 4.34, 20.38], [1.47, 7.26, 20.41], [1.45, 4.32, 21.53], [-1.51, 7.34, 21.69], [-2.97, 3.0, 22.64], [2.91, 8.66, 22.79], [0.01, 2.92, 23.91], [5.82, 8.68, 23.95], [-2.91, 5.76, 23.98], [-0.01, 0.02, 25.1], [-0.06, 5.68, 25.25], [4.32, 10.01, 26.21], [-1.47, 4.36, 26.36], [7.31, 10.13, 27.43], [1.44, 4.34, 27.5], [-1.47, 7.26, 27.54], [-1.52, 4.35, 28.66], [1.51, 7.11, 28.9], [-0.07, 3.12, 29.78], [0.06, 8.7, 29.62], [-2.95, 2.98, 31.07], [0.0, 0.33, 30.85], [-0.2, 5.83, 31.18], [5.91, 8.72, 32.02], [-1.39, 1.57, 33.13], [-1.0, 11.96, 56.33], [3.38, 11.95, 56.33], [1.22, 15.21, 56.08], [5.58, 8.7, 56.09], [-3.21, 6.0, 56.45], [1.17, 9.23, 56.46], [-1.0, 7.62, 53.95], [3.38, 7.62, 53.94], [1.2, 10.44, 53.95], [-3.18, 4.8, 53.95], [5.57, 10.56, 53.99], [1.19, 13.36, 53.98], [-1.0, 11.95, 51.52], [3.38, 11.95, 51.52], [1.19, 14.85, 51.51], [5.57, 9.06, 51.52], [-3.19, 6.17, 51.52], [1.19, 9.06, 51.51], [-1.0, 7.62, 49.08], [3.38, 7.62, 49.08], [1.19, 10.51, 49.08], [-3.19, 4.72, 49.08], [5.57, 10.51, 49.08], [1.19, 13.4, 49.08], [-1.0, 11.95, 46.65], [3.38, 11.95, 46.65], [1.19, 14.85, 46.65], [5.57, 9.06, 46.65], [-3.19, 6.17, 46.65], [1.19, 9.06, 46.65], [-1.0, 7.62, 44.21], [3.38, 7.62, 44.21], [1.19, 10.51, 44.21], [-3.19, 4.72, 44.21], [5.57, 10.51, 44.21], [1.19, 13.4, 44.21], [-1.0, 11.95, 41.78], [3.38, 11.95, 41.78], [1.19, 14.85, 41.78], [5.57, 9.06, 41.78], [-3.19, 6.17, 41.78], [1.19, 9.06, 41.78], [-1.0, 7.62, 39.34], [3.38, 7.62, 39.34], [1.19, 10.51, 39.34], [-3.19, 4.72, 39.34], [5.57, 10.51, 39.34], [1.19, 13.4, 39.34], [-1.03, 12.0, 36.88], [3.41, 12.06, 36.92], [1.1, 14.8, 36.89], [5.57, 9.01, 36.96], [-3.12, 6.15, 36.96], [1.27, 9.1, 36.95], [-1.14, 16.1, 34.6], [-5.35, 7.51, 34.84], [1.22, 10.78, 34.69], [-3.12, 5.16, 33.48], [5.38, 10.59, 34.59], [1.19, 13.49, 34.24], [-1.0, 3.28, 56.33], [-5.38, 11.95, 56.33], [1.22, 6.53, 56.08], [-3.18, 8.7, 56.09], [5.54, 6.0, 56.45], [-7.58, 9.23, 56.46], [-1.0, 16.29, 53.95], [-5.37, 7.62, 53.94], [1.2, 1.76, 53.95], [-3.18, 13.48, 53.95], [-3.19, 10.56, 53.99], [1.19, 4.68, 53.98], [-1.0, 3.28, 51.52], [-5.38, 11.95, 51.52], [1.19, 6.17, 51.51], [-3.19, 9.06, 51.52], [5.57, 6.17, 51.52], [-7.57, 9.06, 51.51], [-1.0, 16.29, 49.08], [-5.38, 7.62, 49.08], [1.19, 1.83, 49.08], [-3.19, 13.4, 49.08], [-3.19, 10.51, 49.08], [1.19, 4.72, 49.08], [-1.0, 3.28, 46.65], [-5.38, 11.95, 46.65], [1.19, 6.17, 46.65], [-3.19, 9.06, 46.65], [5.57, 6.17, 46.65], [-7.57, 9.06, 46.65], [-1.0, 16.29, 44.21], [-5.38, 7.62, 44.21], [1.19, 1.83, 44.21], [-3.19, 13.4, 44.21], [-3.19, 10.51, 44.21], [1.19, 4.72, 44.21], [-1.0, 3.28, 41.78], [-5.38, 11.95, 41.78], [1.19, 6.17, 41.78], [-3.19, 9.06, 41.78], [5.57, 6.17, 41.78], [-7.57, 9.06, 41.78], [-1.0, 16.29, 39.34], [-5.38, 7.62, 39.34], [1.19, 1.83, 39.34], [-3.19, 13.4, 39.34], [-3.19, 10.51, 39.34], [1.19, 4.72, 39.34], [-1.02, 3.33, 36.85], [-5.38, 11.92, 36.73], [1.28, 6.11, 36.86], [-3.14, 9.04, 36.97], [5.52, 6.12, 36.95], [-7.67, 9.05, 36.88], [-0.91, 7.56, 34.69], [3.5, 7.42, 34.49], [1.03, 1.9, 34.44], [-3.25, 13.27, 33.9], [-2.97, 10.34, 34.42], [1.07, 4.73, 34.22]], "largest_force_eV_per_A": 0.052}, "notes_on_the_results": {"warnings": ["Alone, the slab of Sr₃P₄ has states deep in its gap, as a face that isn't fully reconstructed does. Its bare levels, the dipole and the work may therefore be far from a real surface's, and so may the line-up where the crystals hardly bond.", "In r²SCAN's narrower gaps the two crystals' bands overlap, so charge that passes between them may make the offsets too small.", "Alone, the slab of Sr₃P₄ has rearranged, moving an atom of P by 2.7 Å. Its bare levels are that slab's, and the work is measured against it.", "The method joins the film to the table's slab again only where under 0.5 J/m² of work is left, so this joined cell is the search's own, and may not be the lowest. A lower one would have a higher work, and could have another line-up and dipole.", "The comparison with measurements had each search's own bare slabs and joined cell, so it doesn't test a work that is found this way.", "The comparison with measurements had no search of the whole zone, and took every spin–orbit shift from r²SCAN, so it doesn't test how the edges of BaAgSb are found here."]}, "run_times": ["structure search with the learned potential PET-MAD and D3 (267 atoms): 509 s on 16 vCPUs (AMD EPYC).", "r²SCAN+rVV10 potentials and edges of a bulk crystal in our DFT code, 2 runs (6 to 14 atoms): 6 to 8 s each on 16 vCPUs (AMD EPYC).", "HSE06 band edges of a bulk crystal in our DFT code, 2 runs (6 to 14 atoms): 11 to 17 s each on 16 vCPUs (AMD EPYC).", "r²SCAN+rVV10 relaxation of a slab in our DFT code (267 atoms): 1,275 s on 60 vCPUs (Intel Xeon).", "r²SCAN+rVV10 single point of a slab in our DFT code (267 atoms): 489 s on 60 vCPUs (Intel Xeon).", "r²SCAN+rVV10 relaxation of a slab in our DFT code, 2 runs (120 to 147 atoms): 251 to 1,101 s each on 16 vCPUs (Intel Xeon).", "r²SCAN+rVV10 single point of a slab in our DFT code, 2 runs (120 to 147 atoms): 161 to 326 s each on 16 vCPUs (Intel Xeon).", "r²SCAN+rVV10 relaxation of a slab in our DFT code, with no result as it stopped with an error, 2 runs: 453 to 684 s each on 16 vCPUs (Intel Xeon).", "r²SCAN+rVV10 single point of a slab in our DFT code, with no result as it stopped with an error, 2 runs: 451 to 618 s each on 16 vCPUs (Intel Xeon).", "r²SCAN+rVV10 single point of the table's slab in our DFT code (147 atoms): 194 s on 16 vCPUs (Intel Xeon).", "HSE06 band edges of Sr₃P₄, at listed points and over the zone, in our DFT code (14 atoms): 28 s on 16 vCPUs (AMD EPYC).", "HSE06 band edges of BaAgSb, at listed points and over the zone, in our DFT code (6 atoms): 20 s on 16 vCPUs (Intel Xeon).", "HSE06 band edges of BaAgSb over the zone, without and with spin–orbit coupling, each started from r²SCAN, in our DFT code (6 atoms): 110 s on 16 vCPUs (Intel Xeon)."]}